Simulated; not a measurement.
{"series": "Reactions of MoBr4 in the gas: oxidative addition", "what_changes": "the other molecule", "about": "These values are gathered from the members' own records, and the series may have further members that aren't given here. A pair of members is compared in the methods that have both. The methods disagree on it if two put it in opposite orders, each by more than any stated margin, and it's otherwise too close to tell if one is within that margin. Signs are counted likewise. A percentage is null where the mean size is within the margin. Agreement between methods doesn't show that they're right.", "quantities": [{"quantity": "the reaction's enthalpy at 298 K, in kJ/mol", "methods_and_checks": ["Single points in def2-TZVPD in PySCF, on ωB97X-D3(BJ) structures (or in a few cases ωB97X-V's) that the learned potential OrbMol-v2 proposed, with harmonic thermal terms. Each is one reaction of free molecules in the gas, which was listed by rule, and the pair may react faster in another way. Against measurements on small molecules, ωB97M-V missed three of our five marks. Its reaction enthalpies are off by 7 kJ/mol on average (8%) in 27 cases with no transition metal, which passed, and by 20 (24%) in 14 with one, which missed. Its 16 rates of abstraction are off threefold on average, which passed. Its 12 other rates are off twentyfold, and their changes between like cases by 106%, which missed. The worst are its only two of transition metals: Ti(NMe2)4 with NH3 is ten million times too slow, for no known reason, and Fe(CO)4 with H2, which changes spin, 20,000 times too fast. Its 20 activation energies are off by 7 kJ/mol (42%), which missed. In that order CCSD(T), which lacks that Ti case, is off by 6%, 16%, elevenfold, eightfold and 21%. Four more cases have no calculated rate. Nearly all the rates are of silanes and germanes, and none is of Mo, W, Ru, Rh or Ir, nor of an exchange between centres, a silylation, an addition to an oxo or a transfer of O."], "members": [{"member": "MoBr4 + CH3CH2I → Mo(C2H5)Br4I (MoBr4 as a triplet)", "note": "Its own record has doubts.", "ωB97M-V": 148.8, "PW6B95-D3(BJ)": 102.8, "PBE0-D3(BJ)": 114.3, "r²SCAN-D4": 92.4}, {"member": "MoBr4 + CH3OH → MoH(CH3O)Br4 (MoBr4 as a triplet)", "note": "Its own record has doubts.", "ωB97M-V": 120.8, "PW6B95-D3(BJ)": 102.7, "PBE0-D3(BJ)": 101.9, "r²SCAN-D4": 69.6}, {"member": "MoBr4 + CH4 → MoH(CH3)Br4 (MoBr4 as a triplet)", "note": "Its own record has doubts.", "ωB97M-V": 222.5, "PW6B95-D3(BJ)": 207.6, "PBE0-D3(BJ)": 202.1, "r²SCAN-D4": 189.1}, {"member": "MoBr4 + H2 → MoH2Br4 (MoBr4 as a triplet)", "note": "Its own record has doubts.", "ωB97M-V": 157.2, "PW6B95-D3(BJ)": 142.2, "PBE0-D3(BJ)": 135.3, "r²SCAN-D4": 124.4}, {"member": "MoBr4 + H2O → MoH(OH)Br4 (MoBr4 as a triplet)", "note": "Its own record has doubts.", "ωB97M-V": 132.4, "PW6B95-D3(BJ)": 109.9, "PBE0-D3(BJ)": 107.0, "r²SCAN-D4": 71.3}, {"member": "MoBr4 + HI → MoHBr4I (MoBr4 as a triplet)", "note": "Its own record has doubts.", "ωB97M-V": 143.8, "PW6B95-D3(BJ)": 102.0, "PBE0-D3(BJ)": 103.0, "r²SCAN-D4": 86.0}, {"member": "MoBr4 + NH3 → MoH(NH2)Br4 (MoBr4 as a triplet)", "note": "Its own record has doubts.", "ωB97M-V": 119.1, "PW6B95-D3(BJ)": 101.3, "PBE0-D3(BJ)": 96.1, "r²SCAN-D4": 74.8}, {"member": "MoBr4 + Si2H6 → Mo(SiH3)2Br4 (MoBr4 as a triplet)", "ωB97M-V": 110.8, "PW6B95-D3(BJ)": 86.6, "PBE0-D3(BJ)": 101.6, "r²SCAN-D4": 113.7}, {"member": "MoBr4 + SiH4 → MoH(SiH3)Br4 (MoBr4 as a triplet)", "note": "Its own record has doubts.", "ωB97M-V": 131.1, "PW6B95-D3(BJ)": 110.8, "PBE0-D3(BJ)": 110.7, "r²SCAN-D4": 112.9}], "agreement": {"margin": 4.0, "all methods": {"on_each_member's_sign": {"agree": 9, "disagree": 0}, "on_each_pair's_order": {"agree": 17, "disagree": 10, "too_close_to_tell": 9}}, "PW6B95-D3(BJ) against ωB97M-V": {"on_each_member's_sign": {"agree": 9, "disagree": 0}, "on_each_pair's_order": {"agree": 25, "disagree": 4, "too_close_to_tell": 7}, "mean_difference": -24.5, "mean_absolute_difference_as_percent_of_the_mean_size": 17.1, "mean_absolute_difference_in_changes_between_members_as_percent_of_their_mean_size": 35.2}, "PBE0-D3(BJ) against ωB97M-V": {"on_each_member's_sign": {"agree": 9, "disagree": 0}, "on_each_pair's_order": {"agree": 27, "disagree": 2, "too_close_to_tell": 7}, "mean_difference": -23.8, "mean_absolute_difference_as_percent_of_the_mean_size": 16.7, "mean_absolute_difference_in_changes_between_members_as_percent_of_their_mean_size": 29.5}, "r²SCAN-D4 against ωB97M-V": {"on_each_member's_sign": {"agree": 9, "disagree": 0}, "on_each_pair's_order": {"agree": 24, "disagree": 7, "too_close_to_tell": 5}, "mean_difference": -39.1, "mean_absolute_difference_as_percent_of_the_mean_size": 27.8, "mean_absolute_difference_in_changes_between_members_as_percent_of_their_mean_size": 69.8}}}, {"quantity": "the enthalpy of the fastest path's highest saddle over the free reactants at 298 K, in kJ/mol", "methods_and_checks": ["Single points in def2-TZVPD in PySCF, on ωB97X-D3(BJ) structures (or in a few cases ωB97X-V's) that the learned potential OrbMol-v2 proposed, with harmonic thermal terms. Each is one reaction of free molecules in the gas, which was listed by rule, and the pair may react faster in another way. Against measurements on small molecules, ωB97M-V missed three of our five marks. Its reaction enthalpies are off by 7 kJ/mol on average (8%) in 27 cases with no transition metal, which passed, and by 20 (24%) in 14 with one, which missed. Its 16 rates of abstraction are off threefold on average, which passed. Its 12 other rates are off twentyfold, and their changes between like cases by 106%, which missed. The worst are its only two of transition metals: Ti(NMe2)4 with NH3 is ten million times too slow, for no known reason, and Fe(CO)4 with H2, which changes spin, 20,000 times too fast. Its 20 activation energies are off by 7 kJ/mol (42%), which missed. In that order CCSD(T), which lacks that Ti case, is off by 6%, 16%, elevenfold, eightfold and 21%. Four more cases have no calculated rate. Nearly all the rates are of silanes and germanes, and none is of Mo, W, Ru, Rh or Ir, nor of an exchange between centres, a silylation, an addition to an oxo or a transfer of O."], "members": [{"member": "MoBr4 + CH3OH → MoH(CH3O)Br4 (MoBr4 as a triplet)", "note": "Its own record has doubts.", "ωB97M-V": 210.4, "PW6B95-D3(BJ)": 185.6, "PBE0-D3(BJ)": 184.4, "r²SCAN-D4": 151.4}, {"member": "MoBr4 + CH4 → MoH(CH3)Br4 (MoBr4 as a triplet)", "note": "Its own record has doubts.", "ωB97M-V": 220.7, "PW6B95-D3(BJ)": 208.3, "PBE0-D3(BJ)": 202.4, "r²SCAN-D4": 192.3}, {"member": "MoBr4 + NH3 → MoH(NH2)Br4 (MoBr4 as a triplet)", "note": "Its own record has doubts.", "ωB97M-V": 174.0, "PW6B95-D3(BJ)": 159.3, "PBE0-D3(BJ)": 155.4, "r²SCAN-D4": 141.1}], "agreement": {"margin": 4.0, "all methods": {"on_each_member's_sign": {"agree": 3, "disagree": 0}, "on_each_pair's_order": {"agree": 3, "disagree": 0}}, "PW6B95-D3(BJ) against ωB97M-V": {"on_each_member's_sign": {"agree": 3, "disagree": 0}, "on_each_pair's_order": {"agree": 3, "disagree": 0}, "mean_difference": -17.3, "mean_absolute_difference_as_percent_of_the_mean_size": 8.6, "mean_absolute_difference_in_changes_between_members_as_percent_of_their_mean_size": 26.6}, "PBE0-D3(BJ) against ωB97M-V": {"on_each_member's_sign": {"agree": 3, "disagree": 0}, "on_each_pair's_order": {"agree": 3, "disagree": 0}, "mean_difference": -21.0, "mean_absolute_difference_as_percent_of_the_mean_size": 10.4, "mean_absolute_difference_in_changes_between_members_as_percent_of_their_mean_size": 16.5}, "r²SCAN-D4 against ωB97M-V": {"on_each_member's_sign": {"agree": 3, "disagree": 0}, "on_each_pair's_order": {"agree": 3, "disagree": 0}, "mean_difference": -40.1, "mean_absolute_difference_as_percent_of_the_mean_size": 19.9, "mean_absolute_difference_in_changes_between_members_as_percent_of_their_mean_size": 65.5}}}]}